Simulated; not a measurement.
{"formula": "FrTl2NbS4", "space_group": "I-42m", "property": "orbital make-up of the electronic states", "method": {"name": "r²SCAN+rVV10, with Löwdin's projections of the states", "program": "our DFT code", "known_error": "In our tests on 61 crystals, our DFT code and VASP agreed within 0.05 eV on a centre and 1 point on a share nine times in ten, but another choice of orbitals often changes a share by 10 to 60% of itself, and typically moves a centre by 0.1 eV, or by 0.3 for an early metal's d and 0.7 for a metal's p."}, "notes": ["Our DFT code projects the states on free atoms' orbitals, made orthogonal by Löwdin's method, and our own script averages over energy, so counts and shares are approximate.", "A shell's centre is the mean energy of the middle 80% of its filled states, over all its element's atoms, and its marks are the means around their 10% and 90% points. Its count includes its share of the bonds, so a formally empty shell has one too.", "Energies are from the valence-band top, and states are counted down to −17 eV. A shell may have gaps between its marks, so its centre is a mean and needn't be a level. Weight in a distant band can pull a mark far out, and the centre too.", "The shares of the highest filled and the lowest empty state are means over any states that are degenerate with them. Those within 0.3 eV can differ, since a flatter band nearby can outweigh that state.", "The rest of the states lies in shells that aren't named, such as most elements' outer s, or in no orbital, as between the atoms. Most metals' empty p shells aren't projected on, so their neighbours' counts and shares take in part of that weight.", "These states are calculated without spin–orbit coupling, which would split Tl 6p.", "The remaining notes are on the crystal's structure and ground state.", "Nearly all the compounds of Fr from which the hull is built are copies of like elements' compounds, so a missing competing phase is likelier than usual.", "The gap in r²SCAN+rVV10 is typically 20 to 30% too narrow, by our tests.", "With spin–orbit coupling a gap in r²SCAN+rVV10 is usually too narrow, so it needn't be nearer the real one than the gap without."], "structure": {"cell": {"a": 7.702, "c": 8.455}, "sites": [["Fr", "2a", 0, 0, 0], ["Tl", "4c", 0, 0.5, 0], ["Nb", "2b", 0, 0, 0.5], ["S", "8i", 0.1753, 0.1753, 0.3514]], "relaxed_in": "r²SCAN+rVV10", "starting_structure": "a guess, made by putting other elements into another crystal's structure, with its cell estimated from like compounds, by learned potentials and a fit to DFT's volumes"}, "values": {"filled_shells": {"Tl 6s": {"electrons_per_atom": 1.9, "centre_eV": -3.72, "lower_mark_eV": -5.4, "upper_mark_eV": -0.4}, "Tl 6p": {"electrons_per_atom": 0.9, "centre_eV": null, "lower_mark_eV": null, "upper_mark_eV": -0.7}, "Nb 4d": {"electrons_per_atom": 3.8, "centre_eV": null, "lower_mark_eV": null, "upper_mark_eV": -0.7}, "S 3p": {"electrons_per_atom": 4.6, "centre_eV": -1.45, "lower_mark_eV": -3.0, "upper_mark_eV": -0.4}}, "shares_within_0.3_eV_of_the_valence_band_top_percent": {"S 3p": 67, "Tl 6s": 20, "Nb 4d": 8, "Tl 6p": 1, "the rest": 3}, "shares_within_0.3_eV_of_the_conduction_band_bottom_percent": {"Nb 4d": 53, "S 3p": 22, "Tl 6p": 18, "the rest": 7}, "shares_of_the_highest_filled_state_percent": {"S 3p": 73, "Tl 6s": 19, "Nb 4d": 3, "Tl 6p": 2, "the rest": 3}, "shares_of_the_lowest_empty_state_percent": {"Nb 4d": 43, "Tl 6p": 29, "S 3p": 17, "the rest": 11}}, "ground_state": {"method": "r²SCAN+rVV10", "program": "our DFT code", "energy_above_hull_meV_per_atom": 24, "magnetic_order": "none"}, "notes_on_the_results": {"notes": ["Part of Tl 6p lies far down, among the s bands, which pull its lower mark down to −11.5 eV, and can pull its centre too, which comes out at −3.47 eV, so neither is given as a value.", "Part of Nb 4d lies far down, among the s bands, which pull its lower mark down to −8.4 eV, and can pull its centre too, which comes out at −2.32 eV, so neither is given as a value."]}, "run_times": {"this_property": ["Our DFT code, r²SCAN+rVV10 single point with density of states (8 atoms, 5×5×5 k-mesh, 10×10×10 k-mesh for the density of states): 29 s on 16 vCPUs (Intel Xeon)."]}}